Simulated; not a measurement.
{"material": "P4₁2₁2 TeO₂(110) on C2/c Ta₂O₅(111)", "family": "junctions of semiconductors and insulators", "design": {"substrate": "Ta2O5", "film": "TeO2", "fit": 1}, "method": "One abrupt interface between two stoichiometric slabs in vacuum, at 0 K, with the film strained to the substrate. Indices are on the axes of each space group's standard setting. Each crystal was relaxed beforehand in r²SCAN+rVV10 in VASP. The learned potential PET-MAD ranked its faces and endings, and with D3 chose the arrangement, and but for magnetic metals and some other magnets set the film's thinning and inner displacements and each slab's far face, which DFT holds as they are. r²SCAN+rVV10 in our DFT code (PAW, 480 eV, dipole correction) relaxed up to 6 Å on each side of the interface, and the same atoms of each slab alone, for up to three pairs of endings. The values are those of the pair with the highest work of separation less the cost of its two cuts, which is the potential's less what the bare slabs gain in DFT. Band edges are those of the unstrained bulk crystals in HSE06, plus any spin–orbit shift from r²SCAN in VASP, lined up by the atoms' potentials in each slab's middle, and followed to the interface along any field there.", "check_against_measurements": {"summary": "The valence offsets were compared with published measurements on 103 pairs, whatever face was measured, and the conduction offsets on 40, many of them derived from measured gaps. They were 0.91 and 0.93 eV off (root mean square). Half of the valence offsets were within 0.38 eV, but 19 missed by over 1 eV, and the worst by 3.9 eV. Sorted afterwards, those with a face that is said to be made neutral by a partly filled plane, or with a warning of a field, did no better than predicting no change, and those with a gap of over 6 eV were about 1.2 eV off. The work and the dipole are unchecked. About a fifth of the library was added after this comparison: most of its magnets, ordered alloys and semimetals, every crystal of over 24 atoms, and those with Pr, Nd or a noble gas.", "properties": {"valence offset": {"bar": "missed, with a mean error in a change of 0.92 eV, against a bar of 0.35 and 1.76 for predicting no change", "least_change_taken_as_resolved": "0.95 eV"}, "conduction offset": {"bar": "missed, with a mean error in a change of 0.70 eV, against a bar of 0.35 and 1.42 for predicting no change", "least_change_taken_as_resolved": "0.95 eV"}}}, "known_limit": "Our DFT code often warns that a k-mesh, which is shifted off Γ, lacks the crystal's symmetry. For 107 bulk crystals with that warning, the HSE06 gaps were within 0.1 eV of VASP's. Its effect on the slabs is untested.", "warnings": ["This is the B form of Ta₂O₅, which is made under pressure, and not the form of usual films.", "Nothing tests how far the two crystals would react in time, or whether this interface could be grown. Other faces, endings or oxygen contents can give very different values."], "caution": "Some of these results are doubtful; see the notes after them.", "substrate": {"formula": "Ta2O5", "space_group": "C2/c", "lattice_lengths_A": [12.798, 4.838, 5.511], "face": "(111)", "cells_in_the_ending": 1, "outer_planes_before_relaxing": "O₂, Ta₂O₂ at 0.8 Å, O₂ at 1.3 Å, Ta₂O₂ at 1.9 Å", "on_the_relaxed_bare_face": "each element's outermost atom lies at a depth of 0.0 Å for O and 0.8 Å for Ta", "hse06_gap_eV": 4.69, "r2scan_rvv10_gap_without_spin_orbit_coupling_eV": 3.68, "spin_orbit_coupling_included": true, "bare_ionisation_energy_eV": 8.27, "bare_electron_affinity_eV": 3.59}, "film": {"formula": "TeO2", "space_group": "P4_12_12", "lattice_lengths_A": [4.776, 4.776, 7.6], "face": "(110)", "cells_in_the_ending": 1, "outer_planes_before_relaxing": "O, Te₂ at 0.5 Å, O at 0.8 Å, O₂ at 1.7 Å (the cut goes through a plane of TeO₂, and leaves it partly filled, with O)", "on_the_relaxed_bare_face": "each element's outermost atom lies at a depth of 0.0 Å for O and 0.7 Å for Te", "note": "The lattice lengths are the unstrained crystal's, and the bare levels the strained film's.", "hse06_gap_eV": 4.13, "r2scan_rvv10_gap_without_spin_orbit_coupling_eV": 3.46, "spin_orbit_coupling_included": true, "bare_ionisation_energy_eV": 6.46, "bare_electron_affinity_eV": 2.33}, "fit": "1 cell of TeO₂(110) on 1 of Ta₂O₅(111), with [1-10] along [1-10], in 50.1 Å² and 156 atoms; the film is strained by +2.6% and −4.9% in the plane and +1.2% along its normal", "values": {"valence_offset_eV": 0.48, "conduction_offset_eV": -0.08, "work_of_separation_J_per_m2": 1.19, "shortest_distance_across_A": 1.93, "interface_dipole_eV": -1.34, "alignment": "between types I and II, as the two conduction edges are nearly level"}, "standard_errors": {}, "definitions": {"valence_offset_eV": "The film's valence edge less the substrate's.", "conduction_offset_eV": "The film's conduction edge less the substrate's.", "work_of_separation_J_per_m2": "The energy to part the interface into two relaxed slabs, with the film still strained.", "shortest_distance_across_A": "The shortest distance between an atom of the substrate and one of the film.", "interface_dipole_eV": "How far joining raises the film's levels against the substrate's, from where a common vacuum level puts them."}, "search": ["the learned potential PET-MAD, with D3's dispersion, relaxed 32 placings of 2 pairs of endings, and has a work of separation of 1.15 J/m² for this one", "Ta₂O₅ ends, before relaxing and in one cell of its face, in O₂, Ta₂O₂ at 0.8 Å, O₂ at 1.3 Å, Ta₂O₂ at 1.9 Å", "TeO₂ ends, before relaxing and in one cell of its face, in O, Te₂ at 0.5 Å, O at 0.8 Å, O₂ at 1.7 Å (the cut goes through a plane of TeO₂, and leaves it partly filled, with O)", "TeO₂ is chiral, and the search may have laid it in either hand"], "other_endings": ["in the same DFT with TeO₂ ending in Te₂, O₂ at 0.4 Å, O₂ at 1.3 Å, O₂ at 2.0 Å (the cut goes through a plane of Te₄, and leaves it partly filled, with Te₂), which ranks 0.19 J/m² behind: valence offset +1.19 eV, conduction offset +0.63 eV, dipole −0.96 eV and work of separation 0.92 J/m², with a bare ionisation energy of 6.12 eV for TeO₂ and O–Ta nearest across (its joined cell's furthest atom, of O, moved 2.39 Å; less sure, for a field in a slab and a rearranged joined cell)"], "bonding": "shortest distance across 1.93 Å (O–Ta, the film's atom first); contacts within 1.17 times their covalent radii and 0.7 Å of both atoms' shortest: O–Ta 4.0 per nm² at 1.93–2.02 Å, Te–O 2.0 per nm² at 1.94 Å", "structure": {"cell_A": [[6.841, 0.0, 0.0], [-0.434, 7.32, 0.0], [0.0, 0.0, 56.0]], "symbols": "O O O Ta O Ta O O Ta O Ta O O O O O O Ta O Ta O O Ta O Ta O O O O O O Ta O Ta O O Ta O Ta O O O O O O Ta O Ta O O Ta O Ta O O O O O O Ta O Ta O O Ta O Ta O O O O O O Ta O Ta O O Ta O Ta O O O O Te Te O O O O O O O Te Te Te Te O O O O O O O O Te Te Te Te O O O O O O O O Te Te Te Te O O O O O O O O Te Te Te Te O O O O O O O O Te Te Te Te O O O O O O O Te Te O", "substrate_atoms": 84, "positions_from_the_learned_potential_A": [[-0.03, 6.26, 7.11], [2.84, 6.93, 7.25], [1.91, 4.12, 7.73], [0.03, 4.46, 7.92], [4.9, 4.38, 7.88], [0.15, 0.58, 8.06], [-0.09, 2.36, 7.54], [3.64, 2.03, 8.56], [3.43, 3.82, 8.9], [5.51, 0.1, 9.01], [3.55, 0.09, 8.89], [1.54, 0.64, 9.28], [0.15, 4.94, 9.63], [2.74, 5.66, 9.81], [1.96, 3.2, 10.46], [4.52, 3.85, 10.6], [3.56, 0.96, 11.07], [1.61, 1.49, 11.33], [6.51, 1.55, 11.3], [1.42, 5.09, 11.3], [1.0, 6.84, 11.66], [4.97, 6.3, 11.88], [5.09, 0.75, 12.3], [-0.04, 4.29, 12.27], [4.9, 4.38, 12.31], [2.85, 4.94, 12.62], [1.89, 2.04, 13.03], [4.46, 2.63, 13.16], [3.68, 0.18, 13.79], [6.25, 0.76, 13.92], [4.85, 5.19, 14.34], [2.82, 5.73, 14.6], [0.91, 5.82, 14.62], [3.06, 2.04, 14.63], [2.72, 3.8, 15.06], [-0.15, 3.23, 15.2], [6.36, 4.99, 15.62], [1.66, 1.21, 15.64], [6.59, 1.3, 15.65], [4.56, 1.84, 15.92], [3.17, 6.27, 16.33], [5.74, 6.85, 16.46], [4.96, 4.4, 17.09], [0.68, 4.99, 17.22], [6.56, 2.09, 17.64], [4.53, 2.63, 17.9], [2.62, 2.73, 17.92], [4.33, 6.26, 17.93], [4.43, 0.71, 18.36], [1.56, 0.13, 18.5], [1.23, 1.89, 18.92], [2.94, 5.43, 18.94], [1.03, 5.53, 18.95], [5.84, 6.07, 19.22], [4.88, 3.17, 19.63], [0.61, 3.76, 19.76], [6.67, 1.3, 20.39], [2.4, 1.89, 20.52], [1.0, 6.32, 20.94], [5.85, 6.87, 21.23], [3.93, 6.95, 21.21], [6.03, 3.19, 21.23], [5.72, 4.94, 21.68], [2.81, 4.36, 21.79], [2.55, 6.14, 22.22], [4.63, 2.38, 22.24], [2.72, 2.45, 22.21], [0.7, 2.99, 22.58], [6.63, 0.1, 22.96], [2.34, 0.69, 23.05], [1.13, 5.53, 23.75], [3.7, 6.12, 23.77], [2.71, 3.22, 24.26], [0.7, 3.8, 24.56], [5.69, 3.78, 24.53], [0.97, 0.14, 24.57], [0.71, 1.9, 25.11], [4.71, 1.29, 25.12], [4.15, 3.06, 25.44], [6.03, 6.62, 25.62], [4.04, 6.67, 25.53], [2.05, 7.18, 25.74], [0.86, 4.39, 26.4], [4.02, 4.86, 26.17], [1.92, 4.85, 48.89], [3.4, 4.18, 48.12], [0.84, 1.89, 48.02], [2.74, 2.33, 47.86], [-0.0, 3.11, 46.9], [0.93, 0.38, 46.93], [4.01, 7.2, 46.06], [3.11, 4.42, 46.22], [5.69, 5.04, 45.35], [1.58, 6.08, 45.0], [3.65, 5.8, 44.91], [0.17, 3.81, 44.83], [0.69, 0.1, 44.83], [3.9, 1.97, 44.69], [1.81, 1.6, 44.55], [5.95, 2.29, 44.37], [3.49, 3.35, 43.42], [4.16, 0.54, 43.45], [0.52, 7.12, 42.71], [-0.21, 4.3, 42.81], [2.25, 5.19, 41.78], [4.92, 6.13, 41.79], [0.16, 5.66, 41.54], [3.54, 3.85, 41.38], [4.06, 0.14, 41.38], [0.38, 2.0, 41.23], [5.15, 1.66, 41.07], [2.45, 2.33, 41.06], [0.05, 3.43, 40.03], [0.7, 0.55, 40.05], [3.96, 7.08, 39.32], [3.21, 4.22, 39.31], [5.67, 5.19, 38.36], [1.5, 6.13, 38.37], [3.58, 5.66, 38.12], [0.12, 3.85, 37.96], [0.64, 0.14, 37.97], [3.8, 2.0, 37.81], [1.73, 1.66, 37.65], [5.87, 2.33, 37.64], [3.47, 3.43, 36.62], [4.13, 0.55, 36.63], [0.54, 7.08, 35.9], [-0.21, 4.22, 35.89], [2.25, 5.19, 34.94], [4.92, 6.13, 34.95], [0.16, 5.66, 34.71], [3.54, 3.85, 34.54], [4.06, 0.14, 34.55], [0.38, 2.0, 34.4], [5.15, 1.66, 34.23], [2.45, 2.33, 34.22], [0.09, 3.45, 33.25], [0.66, 0.59, 33.11], [4.06, 6.98, 32.51], [3.2, 4.29, 32.52], [5.64, 5.11, 31.26], [1.48, 6.2, 31.56], [3.6, 5.61, 31.19], [0.13, 3.72, 30.97], [0.56, 0.12, 31.17], [3.68, 2.17, 31.13], [1.56, 1.66, 30.68], [5.74, 2.27, 31.07], [3.39, 3.65, 30.05], [3.94, 0.93, 29.68], [0.88, 6.29, 28.71], [-0.07, 3.64, 28.97], [3.91, 7.11, 27.51], [-0.26, 5.16, 27.79], [2.93, 0.9, 27.98], [3.67, 2.51, 27.23]], "relaxed_positions_A": [[-0.03, 6.26, 7.11], [2.84, 6.93, 7.25], [1.91, 4.12, 7.73], [0.03, 4.46, 7.92], [4.9, 4.38, 7.88], [0.15, 0.58, 8.06], [-0.09, 2.36, 7.54], [3.64, 2.03, 8.56], [3.43, 3.82, 8.9], [5.51, 0.1, 9.01], [3.55, 0.09, 8.89], [1.54, 0.64, 9.28], [0.15, 4.94, 9.63], [2.74, 5.66, 9.81], [1.96, 3.2, 10.46], [4.52, 3.85, 10.6], [3.56, 0.96, 11.07], [1.61, 1.49, 11.33], [6.51, 1.55, 11.3], [1.42, 5.09, 11.3], [1.0, 6.84, 11.66], [4.97, 6.3, 11.88], [5.09, 0.75, 12.3], [-0.04, 4.29, 12.27], [4.9, 4.38, 12.31], [2.85, 4.94, 12.62], [1.89, 2.04, 13.03], [4.46, 2.63, 13.16], [3.68, 0.18, 13.79], [6.25, 0.76, 13.92], [4.85, 5.19, 14.34], [2.82, 5.73, 14.6], [0.91, 5.82, 14.62], [3.06, 2.04, 14.63], [2.72, 3.8, 15.06], [-0.15, 3.23, 15.2], [6.36, 4.99, 15.62], [1.66, 1.21, 15.64], [6.59, 1.3, 15.65], [4.56, 1.84, 15.92], [3.17, 6.27, 16.33], [5.74, 6.85, 16.46], [4.96, 4.4, 17.09], [0.68, 4.99, 17.22], [6.56, 2.09, 17.64], [4.53, 2.63, 17.9], [2.62, 2.73, 17.92], [4.33, 6.26, 17.93], [4.43, 0.71, 18.36], [1.56, 0.13, 18.5], [1.23, 1.89, 18.92], [2.94, 5.43, 18.94], [1.03, 5.53, 18.95], [5.84, 6.07, 19.22], [4.88, 3.17, 19.63], [0.61, 3.76, 19.76], [6.67, 1.3, 20.39], [2.4, 1.89, 20.52], [1.0, 6.32, 20.94], [5.85, 6.86, 21.23], [3.92, 6.95, 21.2], [6.04, 3.17, 21.24], [5.72, 4.93, 21.67], [2.82, 4.36, 21.8], [2.54, 6.14, 22.23], [4.63, 2.36, 22.25], [2.72, 2.44, 22.22], [0.7, 2.98, 22.57], [6.62, 0.09, 22.95], [2.32, 0.69, 23.04], [1.11, 5.51, 23.73], [3.69, 6.13, 23.78], [2.71, 3.22, 24.26], [0.69, 3.8, 24.56], [5.69, 3.79, 24.54], [0.96, 0.13, 24.57], [0.7, 1.89, 25.09], [4.68, 1.3, 25.12], [4.14, 3.07, 25.45], [6.01, 6.63, 25.63], [4.02, 6.68, 25.55], [2.03, 7.15, 25.71], [0.88, 4.37, 26.4], [4.01, 4.87, 26.18], [1.94, 4.86, 48.91], [3.42, 4.18, 48.14], [0.86, 1.89, 48.04], [2.75, 2.33, 47.88], [0.02, 3.11, 46.92], [0.95, 0.38, 46.95], [4.03, 7.2, 46.08], [3.13, 4.42, 46.25], [5.71, 5.04, 45.37], [1.6, 6.08, 45.02], [3.67, 5.81, 44.94], [0.19, 3.81, 44.85], [0.71, 0.1, 44.85], [3.92, 1.97, 44.71], [1.83, 1.6, 44.57], [5.97, 2.29, 44.39], [3.51, 3.35, 43.44], [4.18, 0.54, 43.48], [0.54, 7.12, 42.73], [-0.19, 4.3, 42.83], [2.27, 5.19, 41.8], [4.94, 6.13, 41.81], [0.18, 5.66, 41.57], [3.56, 3.85, 41.4], [4.08, 0.15, 41.41], [0.4, 2.0, 41.26], [5.17, 1.67, 41.09], [2.47, 2.33, 41.08], [0.07, 3.44, 40.06], [0.72, 0.55, 40.07], [3.98, 7.08, 39.35], [3.23, 4.22, 39.33], [5.69, 5.19, 38.38], [1.52, 6.13, 38.39], [3.6, 5.66, 38.15], [0.14, 3.85, 37.98], [0.66, 0.15, 37.99], [3.82, 2.0, 37.84], [1.75, 1.67, 37.67], [5.89, 2.33, 37.66], [3.49, 3.44, 36.64], [4.14, 0.55, 36.65], [0.56, 7.08, 35.93], [-0.19, 4.22, 35.91], [2.27, 5.19, 34.96], [4.94, 6.13, 34.98], [0.18, 5.66, 34.73], [3.56, 3.85, 34.56], [4.08, 0.15, 34.57], [0.4, 2.0, 34.42], [5.17, 1.67, 34.25], [2.47, 2.33, 34.24], [0.11, 3.44, 33.26], [0.68, 0.59, 33.13], [4.09, 6.99, 32.51], [3.23, 4.31, 32.54], [5.69, 5.11, 31.27], [1.51, 6.21, 31.57], [3.63, 5.62, 31.22], [0.17, 3.73, 31.02], [0.6, 0.13, 31.21], [3.74, 2.19, 31.15], [1.62, 1.65, 30.71], [5.79, 2.28, 31.07], [3.44, 3.65, 30.05], [3.99, 0.95, 29.69], [0.96, 6.3, 28.67], [0.03, 3.67, 29.0], [3.88, 7.14, 27.51], [-0.2, 5.16, 27.82], [2.94, 0.94, 28.05], [3.67, 2.52, 27.24]], "largest_force_eV_per_A": 0.106}, "notes_on_the_results": {"warnings": ["The slab of TeO₂ carries a field, by which its levels are put 0.19 eV lower at the interface than in its middle. The values are less sure for that.", "TeO₂'s bare levels, and so the dipole, are those of its partly filled plane, and may be far from a real surface's. So may the line-up, where the crystals hardly bond.", "The joined cell has rearranged, moving an atom of O in TeO₂ by 1.7 Å, and another search could end elsewhere.", "The crystals have begun to react or mix, and the values include that. These atoms have lost at least half of their shortest bonds to their own crystal, and are bonded to the other: 1 O of TeO₂ (from Te to Ta)."]}, "run_times": ["structure search with the learned potential PET-MAD and D3 (156 atoms): 617 s on 16 vCPUs (AMD EPYC).", "r²SCAN+rVV10 potentials and edges of a bulk crystal in our DFT code, 2 runs (12 to 14 atoms): 5 to 9 s each on 16 vCPUs (AMD EPYC, Intel Xeon).", "HSE06 band edges of a bulk crystal in our DFT code, 2 runs (12 to 14 atoms): 10 s each on 16 vCPUs (AMD EPYC).", "r²SCAN+rVV10 relaxation of a slab in our DFT code, 5 runs (72 to 156 atoms): 87 to 920 s each on 16 vCPUs (AMD EPYC, Intel Xeon).", "r²SCAN+rVV10 single point of a slab in our DFT code, 5 runs (72 to 156 atoms): 33 to 395 s each on 16 vCPUs (AMD EPYC, Intel Xeon)."]}